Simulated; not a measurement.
{"property": "local vibrational modes of a defect", "host": "zinc-blende GaAs", "formula": "GaAs", "defect": "Cu on a site of Ga paired with N on a site of As", "symbol": "Cu_Ga–N_As", "charge": "-2", "space_group_of_the_host": "F-43m", "series": ["Local modes of N on a site of As paired with another defect, in zinc-blende GaAs", "Local modes of Cu_Ga–N_As in zinc-blende GaAs, by charge", "Local modes of Cu_Ga–N_As(-2) across hosts"], "method": "Every value is calculated by DFT, and not measured, in the plane-wave PAW program VASP 6.6.1, and is in the meta-GGA r²SCAN unless it's under another method's name. The cell has 64 sites, on the lattice of r²SCAN in our DFT code, with a shifted 2×2×2 k-mesh, a cutoff of 500 eV and the PAW files As_GW, Cu_GW, Ga_d_GW and N_GW_new. Its charge has a uniform background, and its forces no correction for that. Each run began with a rough one in PBEsol, from neutral atoms, whose mismatch in charge can set off a BRMIX warning there. The form and spin that it starts from were the lowest at this charge in HSE06, in a search of many sites, shapes and spins in our DFT code, on an earlier build, in which this charge is stable for some Fermi levels. That leaves out states whose carrier spreads into the host's bands. Such a search misses a lower form in about 4% of cases. r²SCAN relaxed that start, and moved the light atom (N#1) by ±0.02 Å along three axes. The other force constants began as the perfect supercell's in r²SCAN, with guessed springs for new bonds. Those that a local mode needs were then calculated, by further moves along it, until at least 95% of it lay along calculated moves. That analysis is by our own code. To compare methods, r²SCAN, the screened hybrid HSE06 and the GGAs PBEsol and RPBE were each set to relax the defect in a cell of 64 sites with one k-point, and to move it there along the highest of those modes, up to three (only the highest of a degenerate set), allowing for a small change in their shape. All keep that one lattice. Each method's own would change its values. There is no dispersion term, spin–orbit coupling, temperature or zero-point expansion of the lattice.", "lab_check": "For modes of heavier atoms, r²SCAN passed a check against 45 measured lines in semiconductors, with none in an oxide. It found no mode for one. Its harmonic values of the rest were 2.0% off on average and 9% at worst, and its changes between defects in one host were 8% off, with the right sign in 269 of the 270 that were over 3%. HSE06 was about 2% off, and PBEsol and RPBE 3 to 4% too low. Over both H and heavier atoms, 45 isotope shifts were 4.6% off. Most of the measured lines were read in abstracts, reviews and tables, and no mode in a gap of the host's bands was among them.", "known_error": "No larger cell was tried in this host. In silicon, a cell of this size with this k-mesh mostly gave wavenumbers up to 3% lower than one of 216 sites, and another structure for H beside Pt or Ag. Harder PAW files at 950 eV changed 115 defects' modes by 0.5% on average and 7% at most. Moving every atom changed three defects' by at most 0.2%. A mode near a band's edge can count as local in one cell and not in another, and one can be missed if it's weakly localised, above all in a gap, or if it lies mostly on a displaced neighbour. Under 1,000 cm⁻¹ HSE06's values, which come from its forces, are now and then rough. ", "definitions": "A local mode here lies outside the perfect crystal's phonon bands (over 1% above their top, or in a gap and 2.5% clear of them), and has at least 30% of its kinetic energy on the light atoms and their neighbours. The defect's other atoms may have modes of their own, which are given apart, and only where they were calculated and lie over 2% above the bands. The point group is that of the atoms within about 3 Å of the defect, to 0.05 Å. Modes that it makes degenerate are given as one, at their mean, since the cell's shape and its k-points can split them, and can lower the point group too. Wavenumbers are harmonic unless they're called anharmonic, and are for each element's commonest isotope. Whether a mode shows in infrared absorption or Raman scattering isn't calculated. A light atom's force constants and own wavenumbers are with every other atom held, along its three principal axes, and aren't lines of a spectrum. Its quartiles are those of the wavenumbers among which its kinetic energy along that axis is shared once all atoms move. Inside the host's bands these are rough, since they rest mostly on the perfect crystal's force constants, and are no sharp lines. A small v is a vacancy.", "structure_in_r²SCAN": {"shape": "One Cu lies 0.53 Å from a 4-fold site of Ga, with 1 N at 2.10 Å and 3 As at 2.47 Å. One N lies on a 4-fold site of As, with 3 Ga at 2.00 Å and 1 Cu at 2.10 Å. Those two atoms are 2.10 Å apart.", "point_group": "C3v", "atoms_Å": {"N#1": "0.000 0.000 0.000", "Ga#2": "1.095 -1.262 1.095", "Ga#3": "-1.261 1.095 1.095", "Ga#4": "1.095 1.095 -1.261", "Cu#5": "-1.213 -1.213 -1.213"}, "largest_force_left_eV/Å": 0.006}, "electrons_in_r²SCAN": {"net_spin_μB": 0, "least_gap_within_one_spin_at_the_k_point_eV": 1.03, "energies_of_other_net_spins_above_it_unrelaxed_with_64_sites_and_one_k_point_eV": {"2 μB": 1.24}}, "top_of_the_host's_phonon_bands_in_r²SCAN": "285 cm⁻¹, from the force constants of a perfect cell of 216 sites. Those lack the long-range field of the longest longitudinal optical waves, which may lie higher, or in a gap. Without that field a gap among the optical bands can also close, and a mode in it then isn't listed.", "local_modes": [{"r²SCAN_wavenumber_cm⁻¹": 527, "degeneracy": 2, "split_in_this_cell_into_cm⁻¹": [527, 527], "lies": "85% above the host's phonon bands", "shares_of_its_kinetic_energy": {"N#1": 0.93, "Ga#2": 0.02, "Ga#3": 0.02, "Ga#4": 0.02}, "isotopes_in_r²SCAN": [{"change": "¹⁵N in place of ¹⁴N at N#1", "wavenumber_cm⁻¹": 510, "shift_cm⁻¹": -16.5}], "by_method_with_64_sites_and_one_k_point_cm⁻¹": {"r²SCAN": 526, "HSE06": 544, "PBEsol": 507, "RPBE": 512}, "methods'_range_as_%_of_their_mean": 6.9}, {"r²SCAN_wavenumber_cm⁻¹": 394, "degeneracy": 1, "lies": "38% above the host's phonon bands", "shares_of_its_kinetic_energy": {"N#1": 0.93}, "moves_for_a_longest_of_1": {"N#1": "0.58 0.58 0.58", "Ga#2": "-0.04 0.01 -0.04", "Ga#3": "0.01 -0.04 -0.04", "Ga#4": "-0.04 -0.04 0.01", "Cu#5": "-0.03 -0.03 -0.03"}, "changes_of_bonds_with_those_moves": {"N#1–Ga#4": -0.32, "N#1–Ga#3": -0.32, "N#1–Ga#2": -0.32, "N#1–Cu#5": 1.05}, "direction_of_N#1's_move": "0° from a ⟨111⟩ direction", "isotopes_in_r²SCAN": [{"change": "¹⁵N in place of ¹⁴N at N#1", "wavenumber_cm⁻¹": 381, "shift_cm⁻¹": -12.3}], "by_method_with_64_sites_and_one_k_point_cm⁻¹": {"r²SCAN": 399, "HSE06": 402, "PBEsol": 411, "RPBE": 404}, "methods'_range_as_%_of_their_mean": 3.0}], "light_atoms_in_r²SCAN": [{"atom": "N#1", "neighbours_Å": {"Ga#4": 1.997, "Ga#3": 1.997, "Ga#2": 1.998, "Cu#5": 2.101}, "principal_axes": [{"axis": "0.22 0.57 -0.79", "force_constant_eV/Å²": 13.3, "own_wavenumber_cm⁻¹": 509, "quartiles_cm⁻¹": [530, 530, 530]}, {"axis": "0.79 -0.58 -0.20", "force_constant_eV/Å²": 13.3, "own_wavenumber_cm⁻¹": 509, "quartiles_cm⁻¹": [530, 530, 530]}, {"axis": "-0.58 -0.58 -0.58", "force_constant_eV/Å²": 7.52, "own_wavenumber_cm⁻¹": 382, "quartiles_cm⁻¹": [390, 390, 390]}]}], "bonds_by_method_with_64_sites_and_one_k_point_Å": {"mean from N#1 to Ga#4, Ga#3 and Ga#2": {"r²SCAN": 1.998, "HSE06": 1.983, "PBEsol": 1.995, "RPBE": 2.003}}, "host_crystal": {"primitive_cell_Å": ["2.8340 -2.8341 0.0000", "-2.8340 0.0000 -2.8340", "2.8340 2.8341 0.0000"], "supercell_matrices": {"64 sites": [[2, 4, 2], [2, 0, 2], [2, 0, -2]]}}, "run_times": ["r²SCAN relaxation, force constants and local modes, in VASP, in the small cell, on a 2×2×2 k-mesh (64 atoms): 4,177 s on 32 vCPUs (AMD EPYC).", "r²SCAN relaxation and displacements, in VASP, in the small cell (64 atoms): 867 s on 16 vCPUs (AMD EPYC).", "HSE06 relaxation and displacements, in VASP, in the small cell (64 atoms): 2,232 s on 32 vCPUs (Intel Xeon).", "PBEsol relaxation and displacements, in VASP, in the small cell (64 atoms): 393 s on 16 vCPUs (AMD EPYC).", "RPBE relaxation and displacements, in VASP, in the small cell (64 atoms): 442 s on 16 vCPUs (AMD EPYC).", "r²SCAN single point at another spin, in VASP, in the small cell (64 atoms): 168 s on 32 vCPUs (Intel Xeon)."]}